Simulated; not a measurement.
{"film": "amorphous In–Ga–Zn oxide (In:Ga:Zn = 2:3:1)", "defect": "one added O", "series": "Added O atoms in amorphous In–Ga–Zn oxide (In:Ga:Zn = 2:3:1), from site to site", "method": "Plane-wave PAW DFT in our DFT code, at the one k-point (¼, ¼, ¼) and at the film's own fixed lattice. r²SCAN found the structures, with the middle of a smooth cutoff at 330 eV in the searches and then at 540 eV. HSE06, DD-PBE0 and HISS are single points at those structures, at 510 eV. DD-PBE0 has 1/ε∞ = 0.282 of exact exchange, by the film's calculated ε∞, and HISS is a double range-separated hybrid. An even number of electrons was relaxed without spin, and then tested for a lower magnetic state in r²SCAN, but in the hybrids only at a peroxide's saddles with a narrow gap. \"HSE06, relaxed\" is no single point, but has each structure converged again in HSE06. At each charge DFT relaxed starting structures about the site. Where a first round of those gave a form of the wanted sort, with an even number of electrons, a learned potential proposed more. The lowest form of that sort was taken, which needn't be the lowest in the cell. Where hops were searched, it then settled, step by step, into any lower minimum that it reaches with its charge kept, either over less than 0.2 eV or, if that minimum is no hop away, by a way no higher than its lowest hop. The film wasn't annealed about it. At −2 the added O is an oxide ion like the rest, and is taken to be the one that is left over when all O are matched to the perfect film's sites by the least movement. At 0 two O are bonded, as a peroxide. The first starts lay within about 3.5 Å of the chosen O, and were followed wherever they relaxed to. The charge −1, which has one hole within 4.2 Å of the added O, was searched from their forms. A single hole counts as trapped if two atoms have at least 0.45 of its spin in r²SCAN, by Hirshfeld's moments. r²SCAN tends to spread a hole, and to distort the film too little about it. It may find none where a hybrid would, and the hybrids' single points may bind one too weakly. That, or a missed form, would make the correlation energy U too low. So a hole was also relaxed in HSE06 directly, with the metals pushed back from one O near the defect, and the spin set there. It began from r²SCAN's lowest minimum, or from the form with no hole, and r²SCAN's starts may include its result. In \"HSE06, relaxed\", levels and comparisons between sites take the lower of the two forms, unless that hole went over 4.2 Å away. Where it's over 0.1 eV the lower, those comparisons leave out the other methods' values that involve this charge, as a film's means always do. They leave out those values in every method where HSE06's hole didn't stay at the defect, and r²SCAN's lies over 0.2 eV above one that spread or went elsewhere. A hop moves the defect by over 1.5 Å, or changes which anions are bonded to each other. It keeps its charge all the way, and in r²SCAN has a barrier back of at least 0.15 eV. Ways on which the charge leaves for a band weren't aimed at, and don't count. An oxide ion often moves by pushing on the next, so any O within 3 Å of it may make that move. But where the spare's own place moves no more than 1.5 Å, it's called a rearrangement, and isn't ranked among the ion's hops. A peroxide's paths were searched without spin, so a lower one on which its two holes part would be missed. A hop's barrier is r²SCAN's highest saddle over the start, with no zero-point energy or correction for images. Where it has several, those within 0.1 eV of that one were tested too, and some lower ones, as where its prefactor is large. So was every saddle at which a peroxide's bond is over 1.6 Å long, or shared with a third O, as the hybrids raise those. Its rate adds the waiting time over any of them that lengthens the wait by a quarter or more in some method. An untested one may still be the slowest. A rate is along that one way, and counts no time in any minimum but the start. A hop's end may fall further. A single hop may be undone, so these aren't the activation energies of diffusion. Climbing-image nudged elastic bands (NEBs) ran towards the likeliest neighbouring minima. A saddle was sought at each hump, and any that converged was relaxed down both sides, until saddles, or NEBs with no hump, joined the two ends, or a few rounds had run. The lowest hops found are given, with each sort of end in turn. Rates are from harmonic transition-state theory with quantum modes and no thermal expansion, times Skodje and Truhlar's tunnelling factor for a parabolic barrier. A prefactor is one saddle's rate divided by exp(−barrier/kT), so it includes the zero-point energy, which the barrier leaves out. Every method's rate has r²SCAN's prefactor, in which any other mode within 15 cm⁻¹ of zero counts as 15. The modes are the whole cell's, at the lower cutoff. Structures and charges are r²SCAN's. A way that was still unjoined after a few rounds of NEBs was dropped, unless those put it under every joined hop, in which case more were run. In, Ga and Zn count as bonded to O, F or N within 2.65, 2.35 and 2.5 Å, and to Cl within 0.35 more. Two anions are bonded within 2.1 Å, or 2.3 with Cl. A metal's count of O leaves out an added O₂. Its bond to O is broken or made if it passes that length by 0.15 Å on both sides.", "film's_making": "The film is modelled by 8 cubic, periodic and stoichiometric cells of 174 atoms, with no surface and no hydrogen of their own. A learned potential cooled each from a melt, at 10 K/ps from 1,900 to 700 K, at no pressure. r²SCAN relaxed the cells to zero pressure, though a cube keeps a shear stress of about 1 GPa, and aged them: it put a vacancy (neutral, and +2) or a proton at each O, or a hydride beside each metal atom, relaxed, undid that and relaxed again, and kept any form that was over 0.04 eV lower with no O–O or metal–metal bond. A wider search can still find lower ones. A sputtered or ALD film isn't made so, and its structure may differ.", "known_errors": "At 14 sites of seven such defects in two compositions, r²SCAN's search was repeated with about twice the starts and paths. Two, of F and Cl in an O's place, found lower starts and hadn't ended. Of the others' 14 lowest barriers, eight stayed within 0.05 eV, and six fell, by 3 to 23%, so a lower hop is often missed. Converged again in cells four times as large, in r²SCAN at the lower cutoff, 13 barriers moved by 0.06 eV (root mean square; 4% of their mean), and one of them by about 20%. Another, which moves 26 atoms, didn't converge there. At the same structures, 94 r²SCAN barriers, none of them O₂'s, differed in VASP by 0.05 eV (root mean square; 4% of their mean), and the oxide ion's by 9%. Against the RPA at the same structures, 131 barriers of F, Cl, N₂ and the oxide ion differed by 8% in r²SCAN, 4% in HSE06, 5% in DD-PBE0 and 14% in HISS (root mean squares, over their mean of 1.3 eV). But 31 of a peroxide were on average 5% under the RPA's in r²SCAN, and 28% over it in HSE06, 33% in DD-PBE0 and 55% in HISS. These defects' prefactors weren't tested, and nor was the harmonic approximation.", "lab_check": "We know of no measured barrier or rate that is surely this defect's, so these values are unchecked.", "cell": {"atoms": "In24 Ga36 Zn12 O102", "side_Å": 12.98, "film's_density_g/cm³": 5.81}, "site": "cell 7, site 124, an O that was chosen at random, apart from its cell's others", "charges": [{"charge": "−2", "start": {"it_is": "an oxide ion", "its_anions": [{"atom": "O", "its_metals_(and_how_many_O_each_has)": "Ga at 1.88 Å (5 O), Ga at 1.93 Å (5 O), In at 2.29 Å (6 O), In at 2.44 Å (6 O)", "Bader_charge_e": -1.33}]}, "other_charges'_lowest_forms,_with_electrons_at_the_conduction_edge": {"0": {"away_Å": 8.0, "over_this_start,_with_that_move_but_no_barrier_eV": {"r²SCAN": 2.41, "HSE06": 2.76, "DD-PBE0": 3.63, "HISS": 3.68, "HSE06, relaxed": 2.88}}, "−1": {"away_Å": 0.1, "over_this_start,_with_that_move_but_no_barrier_eV": {"r²SCAN": 1.14, "HSE06": 1.5, "DD-PBE0": 1.95, "HISS": 2.02, "HSE06, relaxed": 1.53}}}, "search": "22 relaxations at neighbouring places, 14 NEBs and 14 saddles, some of which may be the same", "hops": [{"hop": "the spare oxide ion moves on", "the_spare's_place_moves,_whichever_O_takes_it,_by_Å": 6.35, "saddles_on_the_way": 1, "film's_change": {"furthest_move": "O by 1.80 Å", "move_over_0.5_Å": "4 O", "bonds_broken": "2 In–O", "bonds_made": "3 In–O and 1 Ga–O"}, "saddle": {"its_unstable_mode_moves_most": "O", "moving_O's_metals": "Zn at 1.97 Å (4 O), In at 2.10 Å (6 O), Ga at 2.34 Å (5 O)", "atoms_within_3.5_Å_of_the_moving_O_xyz": "O 0.00 0.00 0.00; Zn -0.37 1.65 1.00; In 0.19 -1.79 1.08; Ga -1.54 0.91 -1.51; Ga 1.06 -0.81 -2.09; O -0.30 0.28 -2.66; O 1.12 -2.34 -1.01; O -1.45 2.40 -0.47; O 0.94 -0.42 2.77; O -2.82 -0.25 -0.97; O -1.54 -1.43 2.34; O 1.45 2.79 -0.37; In 2.44 1.05 1.96; O -1.60 1.31 2.63; In -3.09 -0.56 1.17; O 2.57 0.32 -2.25", "imaginary_wavenumber_cm⁻¹": 86}, "end": {"it_is": "an oxide ion", "its_anions": [{"atom": "O", "its_metals_(and_how_many_O_each_has)": "Ga at 1.86 Å (4 O), Ga at 1.87 Å (5 O), In at 2.30 Å (6 O)", "Bader_charge_e": -1.34}]}, "end_over_the_start_eV": {"r²SCAN": 0.06, "HSE06": 0.18, "DD-PBE0": 0.2, "HISS": 0.28, "HSE06, relaxed": 0.2}, "barrier_eV": {"r²SCAN": 0.55, "HSE06": 0.63, "DD-PBE0": 0.65, "HISS": 0.74, "HSE06, relaxed": 0.64}, "barrier's_range_across_methods": {"eV": 0.2, "percent_of_their_mean": 31}, "zero-point_change_eV": -0.04, "rates": {"100 °C": {"prefactor_THz": 15.0, "log10_of_the_rate_per_second": {"r²SCAN": 5.8, "HSE06": 4.7, "DD-PBE0": 4.3, "HISS": 3.1, "HSE06, relaxed": 4.5}, "range_in_decades": 2.7}, "250 °C": {"prefactor_THz": 13.0, "log10_of_the_rate_per_second": {"r²SCAN": 7.8, "HSE06": 7.0, "DD-PBE0": 6.8, "HISS": 5.9, "HSE06, relaxed": 6.9}, "range_in_decades": 1.9}, "400 °C": {"prefactor_THz": 12.0, "log10_of_the_rate_per_second": {"r²SCAN": 9.0, "HSE06": 8.4, "DD-PBE0": 8.2, "HISS": 7.5, "HSE06, relaxed": 8.3}, "range_in_decades": 1.5}}}, {"hop": "the spare oxide ion moves on", "the_spare's_place_moves,_whichever_O_takes_it,_by_Å": 4.16, "saddles_on_the_way": 1, "film's_change": {"furthest_move": "O by 2.27 Å", "move_over_0.5_Å": "6 O and 1 Ga", "bonds_broken": "4 In–O, 2 Ga–O and 1 Zn–O", "bonds_made": "4 In–O and 1 Zn–O"}, "saddle": {"its_unstable_mode_moves_most": "O", "moving_O's_metals": "Ga at 1.99 Å (4 O), In at 2.36 Å (7 O), Zn at 2.40 Å (5 O), In at 2.54 Å (6 O), In at 2.54 Å (7 O)", "atoms_within_3.5_Å_of_the_moving_O_xyz": "O 0.00 0.00 0.00; Ga 0.09 -1.24 -1.56; In 0.45 1.64 -1.63; Zn 2.40 -0.05 -0.04; In 0.36 -0.31 2.49; In -2.38 0.78 0.41; O 1.69 -0.26 -1.98; O -1.76 -0.45 2.16; O -1.62 2.01 -1.28; O 1.31 2.62 0.03; O -0.46 -2.86 -0.69; O -2.76 -1.18 -0.29; In -1.63 -2.33 1.01; O -0.85 -0.16 -2.93; O 2.37 -1.95 0.02; O 0.22 -2.44 2.09; O -1.45 2.56 1.39; O 2.49 -0.33 2.15; Ga 0.39 2.88 1.59"}, "end": {"it_is": "an oxide ion", "its_anions": [{"atom": "O", "its_metals_(and_how_many_O_each_has)": "Ga at 1.90 Å (4 O), In at 2.20 Å (7 O), In at 2.30 Å (6 O), In at 2.43 Å (6 O)", "Bader_charge_e": -1.33}]}, "end_over_the_start_eV": {"r²SCAN": 1.05, "HSE06": 1.01, "DD-PBE0": 1.0, "HISS": 0.98, "HSE06, relaxed": 1.02}, "barrier_eV": {"r²SCAN": 1.34, "HSE06": 1.38, "DD-PBE0": 1.39, "HISS": 1.49, "HSE06, relaxed": 1.37}, "barrier's_range_across_methods": {"eV": 0.15, "percent_of_their_mean": 11}, "notes": ["It has no rates, as the start or the saddle has another imaginary mode, or the saddle none."]}], "barriers_of_the_other_hops_that_were_found,_in_r²SCAN_at_the_lower_cutoff_eV": [1.9, 2.09, 2.16]}, {"charge": "0", "start": {"it_is": "a peroxide ion", "bonds": ["O–O at 1.494 Å"], "its_anions": [{"atom": "O", "its_metals_(and_how_many_O_each_has)": "In at 2.16 Å (6 O), In at 2.26 Å (5 O)", "Bader_charge_e": -0.69}, {"atom": "O", "its_metals_(and_how_many_O_each_has)": "In at 2.16 Å (6 O), In at 2.24 Å (6 O)", "Bader_charge_e": -0.76}]}, "other_charges'_lowest_forms,_with_electrons_at_the_conduction_edge": {"−1": {"away_Å": 7.9, "over_this_start,_with_that_move_but_no_barrier_eV": {"r²SCAN": -1.28, "HSE06": -1.26, "DD-PBE0": -1.69, "HISS": -1.65, "HSE06, relaxed": -1.35}}, "−2": {"away_Å": 8.0, "over_this_start,_with_that_move_but_no_barrier_eV": {"r²SCAN": -2.41, "HSE06": -2.76, "DD-PBE0": -3.63, "HISS": -3.68, "HSE06, relaxed": -2.88}}}, "search": "36 relaxations at neighbouring places, 14 NEBs and 18 saddles, some of which may be the same", "hops": [{"hop": "the O–O bond passes to another pair of O", "saddles_on_the_way": 1, "film's_change": {"furthest_move": "O by 1.61 Å", "move_over_0.5_Å": "1 O", "bonds_broken": "1 In–O", "bonds_made": "1 Ga–O"}, "saddle": {"its_unstable_mode_moves_most": "O", "bonds": ["O–O at 1.852 Å", "O–O at 2.032 Å"], "its_anions": [{"atom": "O", "its_metals_(and_how_many_O_each_has)": "In at 2.10 Å (7 O)", "Bader_charge_e": -0.61}, {"atom": "O", "its_metals_(and_how_many_O_each_has)": "Ga at 1.87 Å (4 O), Ga at 1.92 Å (5 O), In at 2.27 Å (6 O)", "Bader_charge_e": -1.03}, {"atom": "O", "its_metals_(and_how_many_O_each_has)": "In at 2.11 Å (5 O), In at 2.26 Å (5 O), In at 2.28 Å (6 O), In at 2.62 Å (7 O)", "Bader_charge_e": -1.11}], "moving_O's_metals": "In at 2.10 Å (7 O)", "atoms_within_3.5_Å_of_the_moving_O_xyz": "O 0.00 0.00 0.00; O 0.28 -0.04 -1.83; O -0.15 0.23 2.01; In 1.95 0.59 0.49; Ga 0.54 -1.84 -1.40; O 2.22 -1.47 -0.59; O 0.45 2.70 0.30; In -1.67 -1.42 1.75; O -2.69 -0.79 0.06; O -0.84 -2.83 -0.68; Ga -1.30 0.62 -2.69; In -0.60 2.29 2.05; O -2.27 1.69 -1.54; Ga -3.07 1.00 0.00; O 2.62 -0.70 2.05; O 0.04 -2.32 2.54; O 2.74 1.77 -1.14", "imaginary_wavenumber_cm⁻¹": 339}, "end": {"it_is": "a peroxide ion", "bonds": ["O–O at 1.524 Å"], "its_anions": [{"atom": "O", "its_metals_(and_how_many_O_each_has)": "Ga at 1.94 Å (5 O), Ga at 1.96 Å (5 O), In at 2.22 Å (6 O)", "Bader_charge_e": -0.8}, {"atom": "O", "its_metals_(and_how_many_O_each_has)": "Ga at 2.11 Å (5 O), In at 2.19 Å (7 O)", "Bader_charge_e": -0.66}]}, "end_over_the_start_eV": {"r²SCAN": 0.74, "HSE06": 0.76, "DD-PBE0": 0.77, "HISS": 0.8, "HSE06, relaxed": 0.76}, "barrier_eV": {"r²SCAN": 1.15, "HSE06": 1.47, "DD-PBE0": 1.53, "HISS": 1.74, "HSE06, relaxed": 1.47}, "barrier's_range_across_methods": {"eV": 0.59, "percent_of_their_mean": 40}, "zero-point_change_eV": -0.02, "rates": {"100 °C": {"prefactor_THz": 13.0, "log10_of_the_rate_per_second": {"r²SCAN": -2.4, "HSE06": -6.7, "DD-PBE0": -7.6, "HISS": -10.4, "HSE06, relaxed": -6.7}, "range_in_decades": 8.0}, "250 °C": {"prefactor_THz": 12.0, "log10_of_the_rate_per_second": {"r²SCAN": 2.0, "HSE06": -1.1, "DD-PBE0": -1.7, "HISS": -3.7, "HSE06, relaxed": -1.1}, "range_in_decades": 5.7}, "400 °C": {"prefactor_THz": 11.0, "log10_of_the_rate_per_second": {"r²SCAN": 4.4, "HSE06": 2.1, "DD-PBE0": 1.6, "HISS": 0.0, "HSE06, relaxed": 2.1}, "range_in_decades": 4.4}}}], "barriers_of_the_other_hops_that_were_found,_in_r²SCAN_at_the_lower_cutoff_eV": [1.32, 1.39, 1.42, 1.47, 1.54, 1.58, 1.64], "notes": ["In r²SCAN, HSE06, DD-PBE0, HISS and relaxed HSE06, another charge's lowest form lies under the top of every hop that was found, so it may sooner change its charge in a film that has free electrons. Doing so in place may take more."]}], "note_on_the_runs": "A run of rough relaxations has up to four, with the time of all and the steps of the longest.", "run_times": ["rough r²SCAN relaxations of a search, in our DFT code, 15 runs (175 atoms): 261 to 1,251 s each on 4 vCPUs (AMD EPYC, AMD EPYC 9755, Intel Xeon).", "rough r²SCAN bands, with their saddles and descents, in our DFT code, 28 runs (175 atoms): 434 to 3,798 s each on 4 vCPUs (AMD EPYC, AMD EPYC 9755, Intel Xeon).", "r²SCAN saddle search and single point, in our DFT code, 3 runs (175 atoms): 220 to 329 s each on 8 vCPUs (AMD EPYC).", "single points in HSE06, DD-PBE0, HISS, with the search for lower states, in our DFT code, 2 runs (175 atoms): 42 to 43 s each on one H100.", "HSE06 saddle search and single point, in our DFT code, 2 runs (175 atoms): 1,322 to 1,338 s each on 16 vCPUs (Intel Xeon).", "r²SCAN relaxation and single point, in our DFT code, 3 runs (175 atoms): 184 to 267 s each on 8 vCPUs (AMD EPYC).", "HSE06 relaxation and single point, in our DFT code, 3 runs (175 atoms): 384 to 623 s each on 16 vCPUs (AMD EPYC, Intel Xeon 6975P-C).", "the whole cell's rough r²SCAN force constants, by finite differences, in our DFT code, 3 runs (175 atoms): 16,185 to 27,096 s each on 4 vCPUs (AMD EPYC, AMD EPYC 9755, Intel Xeon).", "the whole cell's rough r²SCAN force constants, by finite differences, in our DFT code, 2 runs (175 atoms): 181 to 207 s each on one H100.", "single points in HSE06, DD-PBE0, HISS, with the search for lower states, in our DFT code, 4 runs (175 atoms): 641 to 1,914 s each on 16 vCPUs (AMD EPYC, Intel Xeon 6975P-C, Intel Xeon Platinum 8488C).", "HSE06 saddle search and single point, in our DFT code (175 atoms): 34 s on one H100."]}